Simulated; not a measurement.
{"title": "H dissolved in ZrC, between its sites and at its vacancies", "series": ["H in conducting carbides, at vacancies", "H in conducting carbides, between the sites", "Light impurities in ZrC, at C vacancies", "Light impurities in ZrC, at Zr vacancies", "Light impurities in ZrC, between the sites"], "method": "Plane-wave PAW DFT in VASP 6.6.1, in a neutral periodic cell of the ideal crystal, of fixed size, with no spin–orbit coupling. The supercells have no spin, though PBEsol tested the guest's main structures for a moment. The learned potentials PET-OMat-S 1.0 and PET-MAD-S 1.6 proposed structures and shaped the optimiser's steps, and give none of the values. r²SCAN relaxed them with quicker settings: a coarse 2×2×2 k-mesh, a smearing of 0.2 eV, a cutoff of 400 eV, and softer PAW datasets, some with fewer semicore shells. Those also gave the guest's force constants, by central differences with the host held still. Its final energies are single points at 500 eV, with the recommended or harder datasets, on a 5×5×5 mesh in the coarse mesh's density (Harris's energy), extrapolated from a smearing of 0.1 eV to none. For those each structure was given any symmetry that it had within 0.1 Å, and stretched to those datasets' lattice, which was relaxed at 800 eV. r²SCAN+rVV10, PBEsol and RPBE gave single points at those structures on the coarse mesh, stretched to each one's own lattice (for r²SCAN+rVV10 only to first order, by the pressure), and take r²SCAN's correction for the mesh and its force constants. Each relaxed its own gases and elements.", "search": "Each potential relaxed the guest from starts all over the crystal and within 2.8 Å of each vacancy, and shook the lowest forms. Forms with a neighbour of another element in the vacancy, and the guest at that neighbour's site, were also sought. r²SCAN screened the unlike low ones by single points, and relaxed the likeliest. A lower form can be missed, and the guest meets no other defect or guest. Twenty random cases were searched again, harder and from another seed but with the same potentials. They gave no lower interstitial, and one trap that was 0.04 eV lower. ", "definitions": "A solution energy is that of putting one guest atom in the crystal, in the lowest form found, and is positive where that costs energy. It's static unless it has the zero-point energies, of the guest and the gas alone. At a vacancy the guest may take the empty site or lie beside it, and the removed atom joins its own pure element (diamond; hexagonal close-packed Zr), so those energies are lower in a crystal that is poor in that element, and the sites are not for one equilibrium. A binding energy is that gained when an interstitial guest meets a vacancy that is already there. A solubility is the guests per host atom in equilibrium with 1 bar of each named gas, for an ideal gas and guests that don't meet. Above about −2 it only says how far the guest's activity must fall for the solution to be dilute, and any compound that the guest forms with the host would cap it. Values at a temperature count the guest's own harmonic vibrations and its equivalent places, but not the host's vibrations, expansion, melting or changes of phase, which can be worth a decade or two. A relaxation volume is the defect's swelling of the crystal at a fixed shape: the rise in the cell's pressure times its volume, over the bulk modulus for an even scaling of the perfect crystal. A free crystal's can differ much where the crystal is anisotropic or its atoms shift under pressure, and a small one even in sign. The strain energy is roughly what the even swelling would release, and hasn't been taken off.", "known_errors": "We found no sound measurement for this sort of guest and host, so these values are unchecked. In tests, a still finer mesh moved solution and binding energies by up to 0.07 eV (6%) in eight cases, harder datasets at 600 eV by up to 0.04 eV (1%) in six, and a self-consistent density moved five solution energies by up to 0.03 eV (1%). Seventeen metals' vacancies were within 3% of a second program's. The fine mesh's own correction can be 0.6 eV (20 to 60%), so the other methods, which borrow it, aren't wholly independent. The cell's size wasn't tested. Relaxation volumes come from the coarse mesh, and were up to 12% off for five interstitials, and probably about 20% for copper's vacancy, though one doubtful test gave 50%.", "host": {"name": "ZrC", "structure": "rock salt", "space_group": "Fm-3m (225)", "r²SCAN lattice constants, Å": [4.712, 4.712, 4.712], "r²SCAN bulk modulus, under a uniform stretch with no relaxation, GPa": 230, "supercell": "128 sites, about 13 Å or more from their images", "formation energy, eV per atom": {"r²SCAN": -1.06, "r²SCAN+rVV10": -1.07, "PBEsol": -0.93, "RPBE": -0.92}, "r²SCAN mean Bader charges, e": {"Zr": 1.97, "C": -1.97}}, "forms": {"as an interstitial": {"solution energy, eV": {"from H₂ gas": {"static": {"r²SCAN": 0.58, "r²SCAN+rVV10": 0.55, "PBEsol": 0.51, "RPBE": 0.76}, "with zero-point energies": {"r²SCAN": 0.75, "r²SCAN+rVV10": 0.72, "PBEsol": 0.68, "RPBE": 0.93}}}, "agreement": "r²SCAN, r²SCAN+rVV10, PBEsol and RPBE put the static solution energy from H₂ gas from 0.51 to 0.76 eV, a spread of 43% of r²SCAN's value.", "log₁₀ of the solubility in this form": {"under H₂": {"100 °C": {"r²SCAN": -12.3, "r²SCAN+rVV10": -11.9, "PBEsol": -11.4, "RPBE": -14.8}, "400 °C": {"r²SCAN": -8.2, "r²SCAN+rVV10": -8.0, "PBEsol": -7.7, "RPBE": -9.6}, "800 °C": {"r²SCAN": -6.3, "r²SCAN+rVV10": -6.2, "PBEsol": -6.0, "RPBE": -7.2}}}, "r²SCAN's lowest form": {"form": "The guest lies 1.08 Å from the nearest site, which is one of C.", "guest's nearest atoms' distances, Å": {"C": [1.14]}, "guest's Bader charge, e": -0.27, "guest's Bader volume, Å³": 3.1, "quanta of the guest's vibrations, meV": [155, 155, 293], "relaxation volume, Å³": 2.7, "strain energy of the fixed cell, eV": 0.0, "atoms around the guest (x y z from it, Å)": "C 0.66 -0.66 -0.66; Zr -1.81 -0.65 -0.65; Zr 0.65 -0.65 1.81; Zr 0.65 1.81 -0.65; C 0.63 1.73 1.73; C -1.73 1.73 -0.63; C -1.73 -0.63 1.73; Zr -1.72 1.72 1.72; Zr 0.62 -3.00 -0.62; Zr 0.62 -0.62 -3.00; Zr 3.00 -0.62 -0.62"}}, "at the C vacancy": {"lone vacancy's formation energy, eV": {"r²SCAN": 1.14, "r²SCAN+rVV10": 1.21, "PBEsol": 0.97, "RPBE": 0.87}, "solution energy, with the making of the vacancy, eV": {"from H₂ gas": {"static": {"r²SCAN": 0.03, "r²SCAN+rVV10": 0.05, "PBEsol": -0.16, "RPBE": 0.06}, "with zero-point energies": {"r²SCAN": 0.04, "r²SCAN+rVV10": 0.06, "PBEsol": -0.15, "RPBE": 0.06}}}, "binding energy, eV": {"static": {"r²SCAN": 1.69, "r²SCAN+rVV10": 1.71, "PBEsol": 1.63, "RPBE": 1.58}, "with zero-point energies": {"r²SCAN": 1.85, "r²SCAN+rVV10": 1.87, "PBEsol": 1.8, "RPBE": 1.74}}, "agreement": "r²SCAN, r²SCAN+rVV10, PBEsol and RPBE put the static binding energy from 1.58 to 1.71 eV, a spread of 8% of r²SCAN's value.", "log₁₀ of the vacancies per host atom that would trap half of the guests": {"100 °C": {"r²SCAN": -24.5, "r²SCAN+rVV10": -24.8, "PBEsol": -23.8, "RPBE": -23.0}, "400 °C": {"r²SCAN": -13.5, "r²SCAN+rVV10": -13.7, "PBEsol": -13.1, "RPBE": -12.7}, "800 °C": {"r²SCAN": -8.5, "r²SCAN+rVV10": -8.6, "PBEsol": -8.3, "RPBE": -8.0}}, "in r²SCAN": {"form": "The guest is on a site of C, 0.0 Å from its centre.", "guest's nearest atoms' distances, Å": {"Zr": [2.47, 2.47, 2.47, 2.47, 2.47, 2.47]}, "guest's Bader charge, e": -0.74, "guest's Bader volume, Å³": 8.8, "quanta of the guest's vibrations, meV": [92, 92, 92], "relaxation volume, Å³": 1.0, "strain energy of the fixed cell, eV": 0.0, "atoms around the guest (x y z from it, Å)": "Zr -2.47 0.00 0.00; Zr 0.00 -2.47 0.00; Zr 0.00 0.00 2.47; Zr 0.00 0.00 -2.47; Zr 0.00 2.47 0.00; Zr 2.47 0.00 0.00; C 0.00 2.34 2.34; C 0.00 -2.34 -2.34; C 2.34 0.00 2.34; C 2.34 -2.34 0.00; C -2.34 0.00 -2.34; C -2.34 2.34 0.00; C 2.34 2.34 0.00; C 2.34 0.00 -2.34; C 0.00 2.34 -2.34; C -2.34 -2.34 0.00; C -2.34 0.00 2.34; C 0.00 -2.34 2.34"}}, "at the Zr vacancy": {"lone vacancy's formation energy, eV": {"r²SCAN": 8.07, "r²SCAN+rVV10": 8.36, "PBEsol": 7.74, "RPBE": 7.05}, "solution energy, with the making of the vacancy, eV": {"from H₂ gas": {"static": {"r²SCAN": 6.9, "r²SCAN+rVV10": 7.14, "PBEsol": 6.6, "RPBE": 6.18}, "with zero-point energies": {"r²SCAN": 6.92, "r²SCAN+rVV10": 7.16, "PBEsol": 6.63, "RPBE": 6.2}}}, "binding energy, eV": {"static": {"r²SCAN": 1.75, "r²SCAN+rVV10": 1.77, "PBEsol": 1.65, "RPBE": 1.63}, "with zero-point energies": {"r²SCAN": 1.9, "r²SCAN+rVV10": 1.92, "PBEsol": 1.8, "RPBE": 1.78}}, "agreement": "r²SCAN, r²SCAN+rVV10, PBEsol and RPBE put the static binding energy from 1.63 to 1.77 eV, a spread of 8% of r²SCAN's value.", "log₁₀ of the vacancies per host atom that would trap half of the guests": {"100 °C": {"r²SCAN": -25.4, "r²SCAN+rVV10": -25.7, "PBEsol": -24.0, "RPBE": -23.8}, "400 °C": {"r²SCAN": -14.1, "r²SCAN+rVV10": -14.3, "PBEsol": -13.4, "RPBE": -13.2}, "800 °C": {"r²SCAN": -9.0, "r²SCAN+rVV10": -9.1, "PBEsol": -8.5, "RPBE": -8.4}}, "the lone vacancy, in r²SCAN": "Its lowest form found isn't the plain one. Sites with no atom of their own within 0.7 Å: Zr (0.0 Å from the emptied site), C (2.4 Å from the emptied site), C (2.4 Å from the emptied site). An atom of C (1.3 Å from the emptied site) lies off the sites, or shares one. An atom of C (1.3 Å from the emptied site) lies off the sites, or shares one.", "in r²SCAN": {"form": "The guest is on a site of C, 0.28 Å from its centre. Sites with no atom of their own within 0.7 Å: Zr (2.6 Å from the guest), C (5.0 Å from the guest). An atom of C (3.0 Å from the guest) lies off the sites, or shares one. An atom of C (3.0 Å from the guest) lies off the sites, or shares one.", "guest's nearest atoms' distances, Å": {"Zr": [2.18, 2.47, 2.47, 2.47, 2.47]}, "guest's Bader charge, e": -0.7, "guest's Bader volume, Å³": 8.6, "quanta of the guest's vibrations, meV": [84, 87, 136], "relaxation volume, Å³": 2.8, "strain energy of the fixed cell, eV": 0.0, "atoms around the guest (x y z from it, Å)": "Zr 0.00 0.00 -2.18; Zr -0.03 -2.45 0.24; Zr -2.45 -0.03 0.24; Zr 2.45 0.03 0.24; Zr 0.03 2.45 0.24; C -0.90 -0.90 2.67; C 0.90 0.90 2.67; C -2.35 0.00 -2.05; C 0.00 -2.35 -2.05; C 0.00 2.35 -2.05; C 2.35 0.00 -2.05; C 2.31 -2.31 0.31; C -2.31 2.31 0.31; C 2.00 0.11 2.64; C 0.11 2.00 2.64; C -0.11 -2.00 2.64; C -2.00 -0.11 2.64; C 2.35 2.35 0.27; C -2.35 -2.35 0.27"}}}, "run_times": ["a perfect crystal, relaxed in r²SCAN in VASP, 4 runs (2 atoms): 39 to 210 s each on 32 vCPUs (AMD EPYC, Intel Xeon).", "a perfect crystal, relaxed in PBEsol in VASP, 3 runs (2 atoms): 47 to 96 s each on 32 vCPUs (AMD EPYC, Intel Xeon).", "a perfect crystal, relaxed in RPBE in VASP, 3 runs (2 atoms): 35 to 82 s each on 32 vCPUs (AMD EPYC, Intel Xeon).", "a perfect crystal, relaxed in r²SCAN+rVV10 in VASP, 3 runs (2 atoms): 68 to 293 s each on 32 vCPUs (AMD EPYC).", "a reference gas, relaxed in r²SCAN in VASP, with its vibrations (2 atoms): 197 s on 16 vCPUs (AMD EPYC).", "a reference gas, relaxed in PBEsol in VASP, with its vibrations (2 atoms): 195 s on 16 vCPUs (AMD EPYC).", "a reference gas, relaxed in RPBE in VASP, with its vibrations (2 atoms): 90 s on 16 vCPUs (AMD EPYC).", "a reference gas, relaxed in r²SCAN+rVV10 in VASP, with its vibrations (2 atoms): 550 s on 16 vCPUs (AMD EPYC).", "single points in r²SCAN and r²SCAN+rVV10 in VASP, with Bader charges by critic2, and r²SCAN's levels on the fine mesh, 7 runs (127 to 129 atoms): 3,221 to 9,792 s each on 32 vCPUs (AMD EPYC).", "a PBEsol single point in VASP, on the coarse mesh, 7 runs (127 to 129 atoms): 794 to 1,229 s each on 16 vCPUs (AMD EPYC, Intel Xeon).", "a RPBE single point in VASP, on the coarse mesh, 7 runs (127 to 129 atoms): 1,000 to 1,648 s each on 16 vCPUs (AMD EPYC, Intel Xeon).", "a search for forms and paths with the learned potential PET-OMat-S 1.0, which only proposes structures (129 atoms): 3,555 s on 8 vCPUs (AMD EPYC).", "a search for forms and paths with the learned potential PET-MAD-S 1.6, which only proposes structures (129 atoms): 791 s on 8 vCPUs (AMD EPYC).", "the choice of the next runs, with any further paths from the learned potential PET-OMat-S 1.0, 4 runs: 2 to 3 s each on 4 vCPUs (AMD EPYC).", "a r²SCAN single point in VASP, to screen a proposed structure, 24 runs (127 to 129 atoms): 607 to 1,681 s each on 16 vCPUs (AMD EPYC, Intel Xeon).", "a r²SCAN relaxation in VASP, with the guest's force constants, 5 runs (128 to 129 atoms): 2,098 to 4,035 s each on 32 vCPUs (AMD EPYC, Intel Xeon).", "a r²SCAN search for a saddle in VASP, with the guest's force constants and a descent to its ends, 2 runs (129 atoms): 5,166 to 6,017 s each on 32 vCPUs (AMD EPYC, Intel Xeon).", "PBEsol single points in VASP, with and without spin, 4 runs (128 to 129 atoms): 1,948 to 2,754 s each on 16 vCPUs (AMD EPYC).", "a search for single sites' forms with the learned potential PET-MAD-S 1.6, which only proposes structures, 2 runs (127 atoms): 390 to 514 s each on 4 vCPUs (AMD EPYC).", "a search for single sites' forms with the learned potential PET-OMat-S 1.0, which only proposes structures, 2 runs (127 atoms): 307 to 367 s each on 4 vCPUs (AMD EPYC).", "a r²SCAN relaxation in VASP, 4 runs (127 atoms): 1,384 to 2,158 s each on 32 vCPUs (AMD EPYC, Intel Xeon).", "a search for the guest's forms at a vacancy with the learned potential PET-OMat-S 1.0, which only proposes structures, 4 runs (128 atoms): 89 to 260 s each on 8 vCPUs (AMD EPYC, Intel Xeon).", "a search for the guest's forms at a vacancy with the learned potential PET-MAD-S 1.6, which only proposes structures, 2 runs (128 atoms): 186 to 263 s each on 8 vCPUs (Intel Xeon)."]}